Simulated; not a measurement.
{"film": "amorphous Ga–Zn oxide (Ga:Zn = 1:2)", "defect": "one added O", "series": "Added O atoms in amorphous Ga–Zn oxide (Ga:Zn = 1:2), from site to site", "method": "Plane-wave PAW DFT in our DFT code, at the one k-point (¼, ¼, ¼) and at the film's own fixed lattice. r²SCAN found the structures, with the middle of a smooth cutoff at 330 eV in the searches and then at 540 eV. HSE06, DD-PBE0 and HISS are single points at those structures, at 510 eV. DD-PBE0 has 1/ε∞ = 0.302 of exact exchange, by the film's calculated ε∞, and HISS is a double range-separated hybrid. An even number of electrons was relaxed without spin, and then tested for a lower magnetic state in r²SCAN, but in the hybrids only at a peroxide's saddles with a narrow gap. \"HSE06, relaxed\" is no single point, but has each structure converged again in HSE06. At each charge DFT relaxed starting structures about the site. Where a first round of those gave a form of the wanted sort, with an even number of electrons, a learned potential proposed more. The lowest form of that sort was taken, which needn't be the lowest in the cell. Where hops were searched, it then settled, step by step, into any lower minimum that it reaches with its charge kept, either over less than 0.2 eV or, if that minimum is no hop away, by a way no higher than its lowest hop. The film wasn't annealed about it. At −2 the added O is an oxide ion like the rest, and is taken to be the one that is left over when all O are matched to the perfect film's sites by the least movement. At 0 two O are bonded, as a peroxide. The first starts lay within about 3.5 Å of the chosen O, and were followed wherever they relaxed to. The charge −1, which has one hole within 4.2 Å of the added O, was searched from their forms. A single hole counts as trapped if two atoms have at least 0.45 of its spin in r²SCAN, by Hirshfeld's moments. r²SCAN tends to spread a hole, and to distort the film too little about it. It may find none where a hybrid would, and the hybrids' single points may bind one too weakly. That, or a missed form, would make the correlation energy U too low. So a hole was also relaxed in HSE06 directly, with the metals pushed back from one O near the defect, and the spin set there. It began from r²SCAN's lowest minimum, or from the form with no hole, and r²SCAN's starts may include its result. In \"HSE06, relaxed\", levels and comparisons between sites take the lower of the two forms, unless that hole went over 4.2 Å away. Where it's over 0.1 eV the lower, those comparisons leave out the other methods' values that involve this charge, as a film's means always do. They leave out those values in every method where HSE06's hole didn't stay at the defect, and r²SCAN's lies over 0.2 eV above one that spread or went elsewhere. A hop moves the defect by over 1.5 Å, or changes which anions are bonded to each other. It keeps its charge all the way, and in r²SCAN has a barrier back of at least 0.15 eV. Ways on which the charge leaves for a band weren't aimed at, and don't count. An oxide ion often moves by pushing on the next, so any O within 3 Å of it may make that move. But where the spare's own place moves no more than 1.5 Å, it's called a rearrangement, and isn't ranked among the ion's hops. A peroxide's paths were searched without spin, so a lower one on which its two holes part would be missed. A hop's barrier is r²SCAN's highest saddle over the start, with no zero-point energy or correction for images. Where it has several, those within 0.1 eV of that one were tested too, and some lower ones, as where its prefactor is large. So was every saddle at which a peroxide's bond is over 1.6 Å long, or shared with a third O, as the hybrids raise those. Its rate adds the waiting time over any of them that lengthens the wait by a quarter or more in some method. An untested one may still be the slowest. A rate is along that one way, and counts no time in any minimum but the start. A hop's end may fall further. A single hop may be undone, so these aren't the activation energies of diffusion. Climbing-image nudged elastic bands (NEBs) ran towards the likeliest neighbouring minima. A saddle was sought at each hump, and any that converged was relaxed down both sides, until saddles, or NEBs with no hump, joined the two ends, or a few rounds had run. The lowest hops found are given, with each sort of end in turn. Rates are from harmonic transition-state theory with quantum modes and no thermal expansion, times Skodje and Truhlar's tunnelling factor for a parabolic barrier. A prefactor is one saddle's rate divided by exp(−barrier/kT), so it includes the zero-point energy, which the barrier leaves out. Every method's rate has r²SCAN's prefactor, in which any other mode within 15 cm⁻¹ of zero counts as 15. The modes are the whole cell's, at the lower cutoff. Structures and charges are r²SCAN's. A way that was still unjoined after a few rounds of NEBs was dropped, unless those put it under every joined hop, in which case more were run. In, Ga and Zn count as bonded to O, F or N within 2.65, 2.35 and 2.5 Å, and to Cl within 0.35 more. Two anions are bonded within 2.1 Å, or 2.3 with Cl. A metal's count of O leaves out an added O₂. Its bond to O is broken or made if it passes that length by 0.15 Å on both sides.", "film's_making": "The film is modelled by 7 cubic, periodic and stoichiometric cells of 156 atoms, with no surface and no hydrogen of their own. A learned potential cooled each from a melt, at 30 K/ps from 1,900 to 700 K, at no pressure. Most compositions were cooled more slowly, but those like this one then tend to crystallise. 1 more of this film's cells was dropped for beginning to crystallise. r²SCAN relaxed the cells to zero pressure, though a cube keeps a shear stress of about 1 GPa, and aged them: it put a vacancy (neutral, and +2) or a proton at each O, or a hydride beside each metal atom, relaxed, undid that and relaxed again, and kept any form that was over 0.04 eV lower with no O–O or metal–metal bond. A wider search can still find lower ones. A sputtered or ALD film isn't made so, and its structure may differ.", "known_errors": "At 14 sites of seven such defects in two compositions, r²SCAN's search was repeated with about twice the starts and paths. Two, of F and Cl in an O's place, found lower starts and hadn't ended. Of the others' 14 lowest barriers, eight stayed within 0.05 eV, and six fell, by 3 to 23%, so a lower hop is often missed. Converged again in cells four times as large, in r²SCAN at the lower cutoff, 13 barriers moved by 0.06 eV (root mean square; 4% of their mean), and one of them by about 20%. Another, which moves 26 atoms, didn't converge there. At the same structures, 94 r²SCAN barriers, none of them O₂'s, differed in VASP by 0.05 eV (root mean square; 4% of their mean), and the oxide ion's by 9%. Against the RPA at the same structures, 131 barriers of F, Cl, N₂ and the oxide ion differed by 8% in r²SCAN, 4% in HSE06, 5% in DD-PBE0 and 14% in HISS (root mean squares, over their mean of 1.3 eV). But 31 of a peroxide were on average 5% under the RPA's in r²SCAN, and 28% over it in HSE06, 33% in DD-PBE0 and 55% in HISS. These defects' prefactors weren't tested, and nor was the harmonic approximation.", "lab_check": "We know of no measured barrier or rate that is surely this defect's, so these values are unchecked.", "cell": {"atoms": "Ga24 Zn48 O84", "side_Å": 12.56, "film's_density_g/cm³": 5.14}, "site": "cell 1, site 154, an O that was chosen at random, apart from its cell's others", "charges": [{"charge": "−2", "start": {"it_is": "an oxide ion", "its_anions": [{"atom": "O", "its_metals_(and_how_many_O_each_has)": "Zn at 1.88 Å (4 O), Ga at 1.90 Å (5 O), Ga at 1.94 Å (5 O)", "Bader_charge_e": -1.32}]}, "other_charges'_lowest_forms,_with_electrons_at_the_conduction_edge": {"0": {"away_Å": 3.5, "over_this_start,_with_that_move_but_no_barrier_eV": {"r²SCAN": 1.74, "HSE06": 2.21, "DD-PBE0": 3.24, "HISS": 2.94, "HSE06, relaxed": 2.23}}, "−1": {"away_Å": 5.0, "over_this_start,_with_that_move_but_no_barrier_eV": {"r²SCAN": 1.13, "HSE06": 1.58, "DD-PBE0": 2.09, "HISS": 1.89, "HSE06, relaxed": 1.58}}}, "search": "43 relaxations at neighbouring places, 40 NEBs and 37 saddles, some of which may be the same", "hops": [{"hop": "the spare oxide ion moves on", "the_spare's_place_moves,_whichever_O_takes_it,_by_Å": 1.86, "saddles_on_the_way": 4, "film's_change": {"furthest_move": "O by 1.86 Å", "move_over_0.5_Å": "12 O, 1 Ga and 5 Zn", "bonds_broken": "2 Ga–O and 8 Zn–O", "bonds_made": "3 Ga–O and 8 Zn–O"}, "saddle": {"its_unstable_mode_moves_most": "Zn", "moving_O's_metals": "Ga at 1.87 Å (5 O), Zn at 1.94 Å (4 O), Zn at 2.00 Å (5 O), Zn at 2.36 Å (5 O)", "atoms_within_3.5_Å_of_the_moving_O_xyz": "O 0.00 0.00 0.00; Ga -0.92 1.21 -1.09; Zn 0.63 -1.72 -0.64; Zn 1.17 0.14 1.62; Zn -1.91 -0.01 1.38; Zn 1.66 2.08 -0.62; O -0.50 0.63 2.63; O 2.07 -1.74 0.70; O -2.43 1.40 0.07; O -0.10 2.90 -0.83; O -2.09 0.25 -2.27; O 0.09 1.40 -2.85; O 1.06 -1.64 -2.54; O 2.72 0.77 -1.52; O 1.94 2.41 1.25; O -3.05 -1.36 0.39; O -0.96 -2.97 -1.28; Zn 1.58 0.26 -3.05", "imaginary_wavenumber_cm⁻¹": 36}, "end": {"it_is": "an oxide ion", "its_anions": [{"atom": "O", "its_metals_(and_how_many_O_each_has)": "Zn at 1.89 Å (4 O), Zn at 1.98 Å (4 O), Ga at 2.02 Å (5 O), Zn at 2.05 Å (4 O)", "Bader_charge_e": -1.3}]}, "end_over_the_start_eV": {"r²SCAN": 0.01, "HSE06": 0.08, "DD-PBE0": 0.1, "HISS": 0.06, "HSE06, relaxed": 0.09}, "barrier_eV": {"r²SCAN": 0.28, "HSE06": 0.3, "DD-PBE0": 0.31, "HSE06, relaxed": 0.3}, "barrier's_range_across_methods": {"eV": 0.04, "percent_of_their_mean": 12}, "zero-point_change_eV": -0.02, "other_saddles_that_slow_it": [{"over_r²SCAN's_highest_eV": {"r²SCAN": -0.02, "HSE06": -0.03, "DD-PBE0": -0.05, "HISS": -0.06}, "imaginary_wavenumber_cm⁻¹": 42, "zero-point_change_eV": -0.01, "prefactor_THz": {"100 °C": 19.0, "250 °C": 19.0, "400 °C": 20.0}}, {"over_r²SCAN's_highest_eV": {"r²SCAN": -0.04, "HSE06": 0.0, "DD-PBE0": 0.02, "HISS": 0.11}, "imaginary_wavenumber_cm⁻¹": 83, "zero-point_change_eV": -0.04, "prefactor_THz": {"100 °C": 17.0, "250 °C": 14.0, "400 °C": 13.0}}, {"over_r²SCAN's_highest_eV": {"r²SCAN": -0.11, "HSE06": -0.15, "DD-PBE0": -0.17, "HISS": -0.19}, "imaginary_wavenumber_cm⁻¹": 55, "zero-point_change_eV": 0.0, "prefactor_THz": {"100 °C": 2.2, "250 °C": 2.2, "400 °C": 2.3}}], "rates": {"100 °C": {"prefactor_THz": 17.0, "log10_of_the_rate_per_second": {"r²SCAN": 9.2, "HSE06": 8.8, "DD-PBE0": 8.5, "HISS": 7.5, "HSE06, relaxed": 8.7}, "range_in_decades": 1.7}, "250 °C": {"prefactor_THz": 17.0, "log10_of_the_rate_per_second": {"r²SCAN": 10.1, "HSE06": 9.9, "DD-PBE0": 9.6, "HISS": 9.0, "HSE06, relaxed": 9.8}, "range_in_decades": 1.1}, "400 °C": {"prefactor_THz": 17.0, "log10_of_the_rate_per_second": {"r²SCAN": 10.6, "HSE06": 10.4, "DD-PBE0": 10.3, "HISS": 9.9, "HSE06, relaxed": 10.4}, "range_in_decades": 0.7}}, "notes": ["Its rates count the other saddles given too, while the barrier and the prefactor beside them are those of r²SCAN's highest alone. A height over it is from single points at both saddles, as the search left them, with spin tested only at a narrow gap. Relaxed HSE06 takes HSE06's.", "Much of the cell rearranges on the way, so its barrier and prefactor may depend strongly on the cell's size."]}, {"hop": "the spare oxide ion moves on", "the_spare's_place_moves,_whichever_O_takes_it,_by_Å": 5.21, "saddles_on_the_way": 5, "film's_change": {"furthest_move": "O by 2.50 Å", "move_over_0.5_Å": "8 O, 6 Zn and 1 Ga", "bonds_broken": "1 Ga–O and 9 Zn–O", "bonds_made": "1 Ga–O and 9 Zn–O"}, "saddle": {"its_unstable_mode_moves_most": "O", "moving_O's_metals": "Ga at 1.88 Å (4 O), Zn at 1.93 Å (4 O), Ga at 2.25 Å (5 O), Zn at 2.36 Å (5 O)", "atoms_within_3.5_Å_of_the_moving_O_xyz": "O 0.00 0.00 0.00; Ga 0.78 0.17 -1.70; Zn -1.16 0.65 1.40; Ga 0.77 -2.11 -0.11; Zn -1.99 -0.48 -1.16; Zn 1.76 0.30 1.84; O 1.74 -1.38 -1.50; O -1.02 -2.45 -0.42; O -0.67 -0.42 -2.69; O -2.71 -0.63 0.79; O 0.13 0.63 2.90; O 1.54 -2.00 1.64; O 3.00 0.63 0.41; O 1.29 1.81 -2.24; Ga -2.11 -2.42 1.07; O 0.58 3.39 -0.08; O -1.58 2.53 1.81", "imaginary_wavenumber_cm⁻¹": 65}, "end": {"it_is": "an oxide ion", "its_anions": [{"atom": "O", "its_metals_(and_how_many_O_each_has)": "Zn at 1.85 Å (4 O), Zn at 1.94 Å (4 O), Zn at 1.97 Å (5 O)", "Bader_charge_e": -1.23}]}, "end_over_the_start_eV": {"r²SCAN": 0.24, "HSE06": 0.28, "DD-PBE0": 0.3, "HISS": 0.22, "HSE06, relaxed": 0.28}, "barrier_eV": {"r²SCAN": 0.66, "HSE06": 0.69, "DD-PBE0": 0.72, "HISS": 0.7, "HSE06, relaxed": 0.69}, "barrier's_range_across_methods": {"eV": 0.06, "percent_of_their_mean": 8}, "zero-point_change_eV": -0.02, "rates": {"100 °C": {"prefactor_THz": 22.0, "log10_of_the_rate_per_second": {"r²SCAN": 4.4, "HSE06": 4.0, "DD-PBE0": 3.6, "HISS": 4.0, "HSE06, relaxed": 4.0}, "range_in_decades": 0.8}, "250 °C": {"prefactor_THz": 22.0, "log10_of_the_rate_per_second": {"r²SCAN": 7.0, "HSE06": 6.7, "DD-PBE0": 6.4, "HISS": 6.6, "HSE06, relaxed": 6.7}, "range_in_decades": 0.5}, "400 °C": {"prefactor_THz": 22.0, "log10_of_the_rate_per_second": {"r²SCAN": 8.4, "HSE06": 8.2, "DD-PBE0": 8.0, "HISS": 8.1, "HSE06, relaxed": 8.2}, "range_in_decades": 0.4}}, "notes": ["Much of the cell rearranges on the way, so its barrier and prefactor may depend strongly on the cell's size."]}], "barriers_of_the_other_hops_that_were_found,_in_r²SCAN_at_the_lower_cutoff_eV": [0.7, 1.11, 1.14, 1.77], "notes": ["While its hops were searched, it settled 0.13 eV under the first search's lowest form, in r²SCAN, and they start from there."]}, {"charge": "0", "start": {"it_is": "a peroxide ion", "bonds": ["O–O at 1.495 Å"], "its_anions": [{"atom": "O", "its_metals_(and_how_many_O_each_has)": "Zn at 1.97 Å (4 O), Zn at 2.03 Å (4 O), Zn at 2.20 Å (4 O)", "Bader_charge_e": -0.71}, {"atom": "O", "its_metals_(and_how_many_O_each_has)": "Zn at 2.01 Å (6 O), Ga at 2.18 Å (5 O)", "Bader_charge_e": -0.71}]}, "other_charges'_lowest_forms,_with_electrons_at_the_conduction_edge": {"−1": {"away_Å": 1.6, "over_this_start,_with_that_move_but_no_barrier_eV": {"r²SCAN": -0.6, "HSE06": -0.63, "DD-PBE0": -1.15, "HISS": -1.05, "HSE06, relaxed": -0.65}}, "−2": {"away_Å": 3.5, "over_this_start,_with_that_move_but_no_barrier_eV": {"r²SCAN": -1.74, "HSE06": -2.21, "DD-PBE0": -3.24, "HISS": -2.94, "HSE06, relaxed": -2.23}}}, "search": "36 relaxations at neighbouring places, 18 NEBs and 20 saddles, some of which may be the same", "hops": [{"hop": "the O–O bond passes to another pair of O", "saddles_on_the_way": 2, "film's_change": {"furthest_move": "O by 2.47 Å", "move_over_0.5_Å": "4 O and 1 Zn", "bonds_broken": "1 Ga–O and 1 Zn–O", "bonds_made": "1 Ga–O and 2 Zn–O"}, "saddle": {"its_unstable_mode_moves_most": "O", "bonds": ["O–O at 1.937 Å", "O–O at 1.949 Å"], "its_anions": [{"atom": "O", "its_metals_(and_how_many_O_each_has)": "Ga at 1.90 Å (5 O), Zn at 1.91 Å (4 O), Zn at 2.02 Å (4 O)", "Bader_charge_e": -1.04}, {"atom": "O", "its_metals_(and_how_many_O_each_has)": "Zn at 1.95 Å (4 O), Zn at 1.97 Å (4 O), Zn at 2.17 Å (5 O)", "Bader_charge_e": -1.03}, {"atom": "O", "its_metals_(and_how_many_O_each_has)": "Zn at 1.97 Å (5 O), Zn at 1.99 Å (4 O)", "Bader_charge_e": -0.66}], "moving_O's_metals": "Zn at 1.97 Å (5 O), Zn at 1.99 Å (4 O)", "atoms_within_3.5_Å_of_the_moving_O_xyz": "O 0.00 0.00 0.00; O 0.35 -1.90 -0.01; O -0.42 1.90 -0.16; Zn 1.42 1.17 0.71; Zn 0.43 -0.87 -1.74; Zn -2.15 1.80 0.78; Ga -0.84 -2.56 1.32; Zn 2.23 -2.12 0.28; O -2.35 -2.10 0.18; O 2.81 1.15 -0.90; O 0.98 0.99 2.87; Zn -1.02 2.30 -1.97; O -2.09 0.70 2.34; O 2.78 -0.74 1.62; O -1.07 -1.63 -2.67; O 1.41 0.03 -3.07; Zn -2.98 -0.85 1.59", "imaginary_wavenumber_cm⁻¹": 293}, "end": {"it_is": "a peroxide ion", "bonds": ["O–O at 1.506 Å"], "its_anions": [{"atom": "O", "its_metals_(and_how_many_O_each_has)": "Ga at 1.95 Å (5 O), Zn at 1.95 Å (4 O), Zn at 2.31 Å (5 O)", "Bader_charge_e": -0.76}, {"atom": "O", "its_metals_(and_how_many_O_each_has)": "Zn at 1.97 Å (5 O), Zn at 2.07 Å (5 O)", "Bader_charge_e": -0.68}]}, "end_over_the_start_eV": {"r²SCAN": 0.64, "HSE06": 0.66, "DD-PBE0": 0.71, "HISS": 0.81, "HSE06, relaxed": 0.65}, "barrier_eV": {"r²SCAN": 1.31, "HSE06": 1.7, "DD-PBE0": 1.85, "HSE06, relaxed": 1.7}, "barrier's_range_across_methods": {"eV": 0.79, "percent_of_their_mean": 46}, "zero-point_change_eV": -0.04, "rates": {"100 °C": {"prefactor_THz": 16.0, "log10_of_the_rate_per_second": {"r²SCAN": -4.5, "HSE06": -9.8, "DD-PBE0": -11.7, "HISS": -15.2, "HSE06, relaxed": -9.8}, "range_in_decades": 10.7}, "250 °C": {"prefactor_THz": 13.0, "log10_of_the_rate_per_second": {"r²SCAN": 0.5, "HSE06": -3.3, "DD-PBE0": -4.7, "HISS": -7.1, "HSE06, relaxed": -3.3}, "range_in_decades": 7.6}, "400 °C": {"prefactor_THz": 12.0, "log10_of_the_rate_per_second": {"r²SCAN": 3.3, "HSE06": 0.3, "DD-PBE0": -0.8, "HISS": -2.7, "HSE06, relaxed": 0.3}, "range_in_decades": 5.9}}}], "barriers_of_the_other_hops_that_were_found,_in_r²SCAN_at_the_lower_cutoff_eV": [1.43, 1.52, 1.54, 1.55, 1.67, 1.86, 1.9], "notes": ["In r²SCAN, HSE06, DD-PBE0, HISS and relaxed HSE06, another charge's lowest form lies under the top of every hop that was found, so it may sooner change its charge in a film that has free electrons. Doing so in place may take more."]}], "note_on_the_runs": "A run of rough relaxations has up to four, with the time of all and the steps of the longest.", "run_times": ["rough r²SCAN relaxations of a search, in our DFT code, 21 runs (157 atoms): 210 to 1,613 s each on 4 vCPUs (AMD EPYC, AMD EPYC 9755, Intel Xeon).", "rough r²SCAN bands, with their saddles and descents, in our DFT code, 58 runs (157 atoms): 143 to 2,883 s each on 4 vCPUs (AMD EPYC, AMD EPYC 9755, Intel Xeon).", "r²SCAN saddle search and single point, in our DFT code, 3 runs (157 atoms): 324 to 1,070 s each on 8 vCPUs (Intel Xeon).", "single points in HSE06, DD-PBE0, HISS, with the search for lower states, in our DFT code, 6 runs (157 atoms): 35 to 36 s each on one H100.", "HSE06 saddle search and single point, in our DFT code, 3 runs (157 atoms): 23 to 26 s each on one H100.", "r²SCAN relaxation and single point, in our DFT code, 3 runs (157 atoms): 242 to 504 s each on 8 vCPUs (Intel Xeon).", "HSE06 relaxation and single point, in our DFT code, 3 runs (157 atoms): 19 to 21 s each on one H100.", "the whole cell's rough r²SCAN force constants, by finite differences, in our DFT code, 10 runs (157 atoms): 141 to 218 s each on one H100.", "single points in r²SCAN, HSE06, DD-PBE0, HISS, with the search for lower states, in our DFT code, 7 runs (157 atoms): 36 to 81 s each on one H100."]}